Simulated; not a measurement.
{"material": "C2/m AlNbO₄(001) on I4/mmm Nd₂O₂Te(101)", "family": "junctions of semiconductors and insulators", "design": {"substrate": "Nd2O2Te", "film": "AlNbO4", "fit": 1}, "method": "One abrupt interface between two stoichiometric slabs in vacuum, at 0 K, with the film strained to the substrate. Indices are on the axes of each space group's standard setting. Each crystal was relaxed beforehand in r²SCAN+rVV10 in VASP. The learned potential PET-MAD ranked its faces and endings, and with D3 chose the arrangement, and but for magnetic metals and some other magnets set the film's thinning and inner displacements and each slab's far face, which DFT holds as they are. r²SCAN+rVV10 in our DFT code (PAW, 480 eV, dipole correction) relaxed up to 6 Å on each side of the interface, and the same atoms of each slab alone, for up to three pairs of endings. The values are those of the pair with the highest work of separation less the cost of its two cuts, which is the potential's less what the bare slabs gain in DFT. Band edges are those of the unstrained bulk crystals in HSE06, plus any spin–orbit shift from r²SCAN in VASP, lined up by the atoms' potentials in each slab's middle, and followed to the interface along any field there.", "check_against_measurements": {"summary": "The valence offsets were compared with published measurements on 103 pairs, whatever face was measured, and the conduction offsets on 40, many of them derived from measured gaps. They were 0.91 and 0.93 eV off (root mean square). Half of the valence offsets were within 0.38 eV, but 19 missed by over 1 eV, and the worst by 3.9 eV. Sorted afterwards, those with a face that is said to be made neutral by a partly filled plane, or with a warning of a field, did no better than predicting no change, and those with a gap of over 6 eV were about 1.2 eV off. The work and the dipole are unchecked. About a fifth of the library was added after this comparison: most of its magnets, ordered alloys and semimetals, every crystal of over 24 atoms, and those with Pr, Nd or a noble gas.", "properties": {"valence offset": {"bar": "missed, with a mean error in a change of 0.92 eV, against a bar of 0.35 and 1.76 for predicting no change", "least_change_taken_as_resolved": "0.95 eV"}, "conduction offset": {"bar": "missed, with a mean error in a change of 0.70 eV, against a bar of 0.35 and 1.42 for predicting no change", "least_change_taken_as_resolved": "0.95 eV"}}}, "known_limit": "Our DFT code often warns that a k-mesh, which is shifted off Γ, lacks the crystal's symmetry. For 107 bulk crystals with that warning, the HSE06 gaps were within 0.1 eV of VASP's. Its effect on the slabs is untested.", "warnings": ["The 4f electrons of Nd are held in the core, as for a trivalent atom, by pslibrary's PAW files with an added f projector that was set by agreement with VASP.", "In real Nd₂O₂Te, 4f levels can lie inside this gap, which may then be narrower, and neither code has them.", "Nothing tests how far the two crystals would react in time, or whether this interface could be grown. Other faces, endings or oxygen contents can give very different values."], "caution": "Some of these results are doubtful; see the notes after them.", "substrate": {"formula": "Nd2O2Te", "space_group": "I4/mmm", "lattice_lengths_A": [4.046, 4.046, 12.863], "face": "(101)", "cells_in_the_ending": 1, "outer_planes_before_relaxing": "Nd, O at 0.3 Å, Te at 1.3 Å, O at 2.3 Å", "on_the_relaxed_bare_face": "each element's outermost atom lies at a depth of 0.0 Å for Nd, 0.0 Å for O and 1.1 Å for Te", "hse06_gap_eV": 2.17, "r2scan_rvv10_gap_without_spin_orbit_coupling_eV": 1.97, "spin_orbit_coupling_included": true, "bare_ionisation_energy_eV": 3.17, "bare_electron_affinity_eV": 1.0}, "film": {"formula": "AlNbO4", "space_group": "C2/m", "lattice_lengths_A": [12.107, 3.755, 6.469], "face": "(001)", "cells_in_the_ending": 1, "outer_planes_before_relaxing": "AlO₂, NbO at 0.5 Å, O at 2.1 Å, O at 2.4 Å", "on_the_relaxed_bare_face": "each element's outermost atom lies at a depth of 0.0 Å for O, 0.4 Å for Al and 0.7 Å for Nb", "note": "The lattice lengths are the unstrained crystal's, and the bare levels the strained film's.", "hse06_gap_eV": 5.12, "r2scan_rvv10_gap_without_spin_orbit_coupling_eV": 4.04, "spin_orbit_coupling_included": true, "bare_ionisation_energy_eV": 8.42, "bare_electron_affinity_eV": 3.31}, "fit": "5 cells of AlNbO₄(001) on 4 of Nd₂O₂Te(101), with [130] along [010], in 109.1 Å² and 280 atoms; the film is strained by −0.6% and −3.4% in the plane and +1.5% along its normal", "values": {"valence_offset_eV": -4.37, "conduction_offset_eV": -1.43, "work_of_separation_J_per_m2": 0.64, "shortest_distance_across_A": 1.81, "interface_dipole_eV": 0.88, "alignment": "staggered (type II), with the lower conduction edge in AlNbO₄ and the higher valence edge in Nd₂O₂Te"}, "standard_errors": {}, "definitions": {"valence_offset_eV": "The film's valence edge less the substrate's.", "conduction_offset_eV": "The film's conduction edge less the substrate's.", "work_of_separation_J_per_m2": "The energy to part the interface into two relaxed slabs, with the film still strained.", "shortest_distance_across_A": "The shortest distance between an atom of the substrate and one of the film.", "interface_dipole_eV": "How far joining raises the film's levels against the substrate's, from where a common vacuum level puts them."}, "search": ["the learned potential PET-MAD, with D3's dispersion, relaxed 32 placings, and has a work of separation of 0.62 J/m² for this one", "Nd₂O₂Te ends, before relaxing and in one cell of its face, in Nd, O at 0.3 Å, Te at 1.3 Å, O at 2.3 Å", "AlNbO₄ ends, before relaxing and in one cell of its face, in AlO₂, NbO at 0.5 Å, O at 2.1 Å, O at 2.4 Å", "the potential has no spin, and was given La in place of Nd"], "other_endings": [], "bonding": "shortest distance across 1.81 Å (Al–O, the film's atom first); contacts within 1.17 times their covalent radii and 0.7 Å of both atoms' shortest: Al–O 0.9 per nm² at 1.81 Å, O–Nd 5.5 per nm² at 2.56–2.99 Å, Nb–Nd 0.9 per nm² at 3.43 Å", "structure": {"cell_A": [[8.091, 0.0, 0.0], [-4.046, 13.484, 0.0], [0.0, 0.0, 51.2]], "symbols": "Nd O Te O Nd Nd O Te O Nd Nd O Te O Nd Nd O Te O Nd Nd O Te O Nd Nd O Te O Nd Nd O Te O Nd Nd O Te O Nd Nd O Te O Nd Nd O Te O Nd Nd O Te O Nd Nd O Te O Nd Nd O Te O Nd Nd O Te O Nd Nd O Te O Nd Nd O Te O Nd Nd O Te O Nd Nd O Te O Nd Nd O Te O Nd Nd O Te O Nd O O Al O Nb O O Nb O Al O O O O Al O Nb O O Nb O Al O O O O Al O Nb O O Nb O Al O O O O Al O Nb O O Nb O Al O O O O Al O Nb O O Nb O Al O O O O Al O Nb O O Nb O Al O O O O Al O Nb O O Nb O Al O O O O Al O Nb O O Nb O Al O O O O Al O Nb O O Nb O Al O O O O Al O Nb O O Nb O Al O O O O Al O Nb O O Nb O Al O O O O Al O Nb O O Nb O Al O O O O Al O Nb O O Nb O Al O O O O Al O Nb O O Nb O Al O O O O Al O Nb O O Nb O Al O O", "substrate_atoms": 100, "positions_from_the_learned_potential_A": [[0.0, 0.42, 6.78], [2.02, 1.44, 6.92], [0.0, 4.73, 7.86], [0.0, 1.11, 8.9], [2.02, 2.29, 9.17], [2.02, 6.12, 10.54], [2.02, 0.57, 10.85], [0.0, 3.64, 11.87], [2.02, 6.71, 12.83], [2.02, 1.08, 13.18], [2.02, 4.99, 14.41], [0.0, 6.1, 14.76], [-0.0, 2.43, 15.73], [2.02, 5.5, 16.69], [-0.0, 6.61, 17.04], [2.02, 3.78, 18.27], [0.0, 4.89, 18.62], [-0.0, 1.21, 19.59], [2.04, 4.28, 20.59], [0.01, 5.45, 20.96], [2.04, 2.6, 22.37], [0.04, 3.78, 22.6], [0.03, 0.09, 23.6], [2.08, 3.44, 24.57], [0.09, 4.5, 24.86], [-2.02, 7.16, 6.78], [0.0, 8.18, 6.92], [-2.02, 11.47, 7.86], [-2.02, 7.85, 8.9], [0.0, 9.04, 9.17], [-0.0, 12.86, 10.54], [0.0, 7.31, 10.85], [-2.02, 10.38, 11.87], [0.0, 13.45, 12.83], [-0.0, 7.82, 13.18], [0.0, 11.73, 14.41], [-2.02, 12.84, 14.76], [-2.02, 9.17, 15.73], [0.0, 12.24, 16.69], [-2.02, 13.35, 17.04], [0.0, 10.52, 18.27], [-2.02, 11.63, 18.62], [-2.02, 7.96, 19.59], [-0.01, 11.03, 20.56], [-2.03, 12.2, 20.94], [-0.02, 9.31, 22.29], [-2.04, 10.45, 22.51], [-2.02, 6.91, 23.6], [0.0, 10.11, 24.53], [-2.1, 11.02, 24.73], [4.05, 0.42, 6.78], [6.07, 1.44, 6.92], [4.05, 4.73, 7.86], [4.05, 1.11, 8.9], [6.07, 2.29, 9.17], [6.07, 6.12, 10.54], [6.07, 0.57, 10.85], [4.05, 3.64, 11.87], [6.07, 6.71, 12.83], [6.07, 1.08, 13.18], [6.07, 4.99, 14.41], [4.05, 6.1, 14.76], [4.05, 2.43, 15.73], [6.07, 5.5, 16.69], [4.05, 6.61, 17.04], [6.07, 3.78, 18.27], [4.05, 4.89, 18.62], [4.05, 1.21, 19.59], [6.09, 4.28, 20.6], [4.06, 5.45, 20.93], [6.12, 2.61, 22.4], [4.08, 3.76, 22.57], [3.99, 0.09, 23.56], [6.12, 3.54, 24.56], [4.09, 4.51, 24.73], [2.02, 7.16, 6.78], [4.05, 8.18, 6.92], [2.02, 11.47, 7.86], [2.02, 7.85, 8.9], [4.05, 9.04, 9.17], [4.05, 12.86, 10.54], [4.05, 7.31, 10.85], [2.02, 10.38, 11.87], [4.05, 13.45, 12.83], [4.05, 7.82, 13.18], [4.05, 11.73, 14.41], [2.02, 12.84, 14.76], [2.02, 9.17, 15.73], [4.05, 12.24, 16.69], [2.02, 13.35, 17.04], [4.05, 10.52, 18.27], [2.02, 11.63, 18.62], [2.02, 7.96, 19.59], [4.03, 11.04, 20.56], [2.01, 12.22, 20.92], [4.0, 9.29, 22.25], [1.99, 10.49, 22.49], [2.01, 6.86, 23.52], [3.95, 10.07, 24.42], [2.0, 11.19, 24.66], [1.3, 11.16, 44.42], [4.14, 11.03, 44.27], [2.61, 9.97, 44.02], [4.09, 8.63, 44.19], [0.05, 12.32, 43.73], [2.54, 10.03, 42.22], [0.16, 12.22, 41.94], [2.66, 9.93, 40.44], [4.29, 10.9, 40.2], [0.06, 12.3, 40.08], [4.25, 8.49, 39.86], [1.39, 11.1, 39.8], [2.79, 9.78, 38.12], [-0.04, 12.4, 38.07], [4.13, 8.59, 37.85], [2.34, 12.7, 37.69], [1.54, 10.98, 37.45], [4.01, 8.69, 36.01], [1.65, 10.88, 35.66], [4.12, 8.6, 34.22], [0.09, 12.26, 33.98], [1.53, 10.98, 33.82], [2.47, 12.57, 33.6], [2.87, 9.78, 33.55], [4.28, 8.46, 31.8], [1.41, 11.07, 31.81], [2.37, 12.65, 31.65], [3.8, 11.37, 31.52], [3.01, 9.66, 31.23], [2.24, 12.7, 29.78], [3.14, 9.65, 29.42], [2.37, 12.65, 28.01], [1.57, 10.96, 27.35], [3.12, 9.58, 27.65], [3.96, 11.26, 27.29], [5.17, 0.3, 27.28], [-1.13, 8.47, 44.42], [1.71, 8.34, 44.27], [0.18, 7.27, 44.02], [1.67, 5.94, 44.19], [-2.38, 9.62, 43.73], [0.11, 7.33, 42.22], [-2.27, 9.52, 41.94], [0.24, 7.23, 40.44], [1.87, 8.2, 40.2], [-2.36, 9.6, 40.08], [1.82, 5.8, 39.86], [-1.03, 8.41, 39.8], [0.37, 7.09, 38.12], [-2.47, 9.7, 38.07], [1.71, 5.9, 37.85], [-0.09, 10.01, 37.69], [-0.88, 8.28, 37.45], [1.58, 6.0, 36.01], [-0.78, 8.18, 35.66], [1.69, 5.9, 34.22], [-2.34, 9.57, 33.98], [-0.9, 8.28, 33.82], [0.04, 9.87, 33.6], [0.44, 7.09, 33.55], [1.85, 5.77, 31.86], [-1.01, 8.38, 31.77], [-0.05, 9.96, 31.6], [1.37, 8.67, 31.41], [0.58, 6.94, 31.22], [-0.11, 10.06, 29.67], [0.69, 6.79, 29.42], [-0.02, 9.93, 27.9], [-0.8, 8.2, 27.48], [0.67, 6.91, 27.64], [1.58, 8.54, 27.42], [-1.34, 11.12, 27.22], [4.54, 5.77, 44.42], [-0.71, 5.64, 44.27], [5.85, 4.58, 44.02], [-0.76, 3.24, 44.19], [3.28, 6.92, 43.73], [5.77, 4.64, 42.22], [3.39, 6.82, 41.94], [5.9, 4.53, 40.44], [-0.56, 5.5, 40.2], [3.3, 6.91, 40.08], [-0.6, 3.1, 39.86], [4.63, 5.71, 39.8], [6.03, 4.39, 38.12], [3.19, 7.0, 38.07], [-0.72, 3.2, 37.85], [5.57, 7.31, 37.69], [4.78, 5.58, 37.45], [-0.84, 3.3, 36.01], [4.89, 5.48, 35.66], [-0.73, 3.2, 34.22], [3.33, 6.87, 33.98], [4.76, 5.58, 33.82], [5.7, 7.18, 33.6], [6.1, 4.39, 33.55], [-0.59, 3.08, 31.84], [4.66, 5.69, 31.81], [5.61, 7.26, 31.6], [-1.06, 5.97, 31.45], [6.23, 4.25, 31.23], [5.53, 7.28, 29.67], [6.31, 4.15, 29.41], [5.65, 7.22, 27.89], [4.78, 5.52, 27.38], [6.27, 4.16, 27.64], [-0.87, 5.78, 27.26], [4.43, 8.42, 27.25], [2.11, 3.07, 44.42], [4.95, 2.94, 44.27], [3.42, 1.88, 44.02], [4.9, 0.54, 44.19], [0.85, 4.23, 43.73], [3.35, 1.94, 42.22], [0.97, 4.13, 41.94], [3.47, 1.84, 40.44], [5.1, 2.81, 40.2], [0.87, 4.21, 40.08], [5.06, 0.4, 39.86], [2.2, 3.01, 39.8], [3.6, 1.69, 38.12], [0.77, 4.31, 38.07], [4.94, 0.5, 37.85], [3.14, 4.61, 37.69], [2.35, 2.89, 37.45], [4.82, 0.6, 36.01], [2.46, 2.79, 35.66], [4.93, 0.51, 34.22], [0.9, 4.17, 33.98], [2.34, 2.89, 33.82], [3.28, 4.48, 33.6], [3.68, 1.69, 33.55], [5.08, 0.37, 31.86], [2.22, 2.99, 31.8], [3.18, 4.57, 31.66], [4.61, 3.29, 31.48], [3.82, 1.56, 31.25], [3.1, 4.72, 29.78], [3.97, 1.47, 29.45], [3.18, 4.56, 28.02], [2.39, 2.85, 27.63], [3.85, 1.49, 27.67], [4.72, 3.14, 27.31], [1.91, 5.64, 27.19], [7.78, 0.38, 44.42], [2.52, 0.25, 44.27], [-3.05, 12.67, 44.02], [-1.57, 11.33, 44.19], [6.52, 1.53, 43.73], [-3.13, 12.73, 42.22], [6.63, 1.43, 41.94], [-3.0, 12.62, 40.44], [2.68, 0.11, 40.2], [6.54, 1.51, 40.08], [-1.41, 11.19, 39.86], [7.87, 0.32, 39.8], [-2.87, 12.48, 38.12], [6.43, 1.61, 38.07], [-1.53, 11.29, 37.85], [0.72, 1.92, 37.69], [8.02, 0.19, 37.45], [-1.65, 11.39, 36.01], [0.03, 0.09, 35.66], [-1.54, 11.29, 34.22], [6.56, 1.48, 33.98], [8.0, 0.19, 33.82], [0.85, 1.78, 33.6], [-2.8, 12.48, 33.55], [-1.37, 11.15, 31.84], [7.88, 0.3, 31.81], [0.75, 1.88, 31.63], [2.17, 0.59, 31.43], [-2.66, 12.34, 31.29], [0.61, 1.98, 29.74], [-2.58, 12.18, 29.49], [0.76, 1.87, 27.98], [8.03, 0.15, 27.61], [-2.63, 12.33, 27.75], [2.31, 0.45, 27.44], [-0.44, 3.05, 27.16]], "relaxed_positions_A": [[0.0, 0.42, 6.78], [2.02, 1.44, 6.92], [0.0, 4.73, 7.86], [0.0, 1.11, 8.9], [2.02, 2.29, 9.17], [2.02, 6.12, 10.54], [2.02, 0.57, 10.85], [0.0, 3.64, 11.87], [2.02, 6.71, 12.83], [2.02, 1.08, 13.18], [2.02, 4.99, 14.41], [0.0, 6.1, 14.76], [0.0, 2.43, 15.73], [2.02, 5.5, 16.69], [0.0, 6.61, 17.04], [2.02, 3.78, 18.27], [0.0, 4.89, 18.62], [0.0, 1.21, 19.59], [2.04, 4.25, 20.64], [0.02, 5.41, 20.91], [2.06, 2.67, 22.43], [-0.07, 3.75, 22.65], [0.01, 0.15, 23.54], [2.14, 3.56, 24.56], [0.15, 4.67, 24.77], [-2.02, 7.16, 6.78], [0.0, 8.18, 6.92], [-2.02, 11.47, 7.86], [-2.02, 7.85, 8.9], [0.0, 9.04, 9.17], [-0.0, 12.86, 10.54], [0.0, 7.31, 10.85], [-2.02, 10.38, 11.87], [0.0, 13.45, 12.83], [0.0, 7.82, 13.18], [0.0, 11.73, 14.41], [-2.02, 12.84, 14.76], [-2.02, 9.17, 15.73], [0.0, 12.24, 16.69], [-2.02, 13.35, 17.04], [0.0, 10.52, 18.27], [-2.02, 11.63, 18.62], [-2.02, 7.96, 19.59], [-0.02, 11.03, 20.55], [-2.03, 12.19, 20.87], [-0.03, 9.35, 22.24], [-2.04, 10.47, 22.45], [-1.99, 6.93, 23.39], [-0.02, 10.13, 24.56], [-2.08, 11.15, 24.57], [4.05, 0.42, 6.78], [6.07, 1.44, 6.92], [4.05, 4.73, 7.86], [4.05, 1.11, 8.9], [6.07, 2.29, 9.17], [6.07, 6.12, 10.54], [6.07, 0.57, 10.85], [4.05, 3.64, 11.87], [6.07, 6.71, 12.83], [6.07, 1.08, 13.18], [6.07, 4.99, 14.41], [4.05, 6.1, 14.76], [4.05, 2.43, 15.73], [6.07, 5.5, 16.69], [4.05, 6.61, 17.04], [6.07, 3.78, 18.27], [4.05, 4.89, 18.62], [4.05, 1.21, 19.59], [6.1, 4.25, 20.56], [4.06, 5.42, 20.87], [6.12, 2.55, 22.11], [4.2, 3.74, 22.56], [4.02, 0.12, 23.41], [6.11, 4.01, 25.29], [4.09, 4.75, 24.56], [2.02, 7.16, 6.78], [4.05, 8.18, 6.92], [2.02, 11.47, 7.86], [2.02, 7.85, 8.9], [4.05, 9.04, 9.17], [4.05, 12.86, 10.54], [4.05, 7.31, 10.85], [2.02, 10.38, 11.87], [4.05, 13.45, 12.83], [4.05, 7.82, 13.18], [4.05, 11.73, 14.41], [2.02, 12.84, 14.76], [2.02, 9.17, 15.73], [4.05, 12.24, 16.69], [2.02, 13.35, 17.04], [4.05, 10.52, 18.27], [2.02, 11.63, 18.62], [2.02, 7.96, 19.59], [4.04, 11.04, 20.56], [2.0, 12.18, 20.85], [4.02, 9.35, 22.22], [1.98, 10.48, 22.43], [2.0, 6.91, 23.38], [3.96, 10.13, 24.42], [1.98, 11.25, 24.51], [1.29, 11.14, 44.25], [4.13, 11.01, 44.1], [2.6, 9.95, 43.85], [4.08, 8.61, 44.02], [0.04, 12.29, 43.56], [2.53, 10.01, 42.05], [0.15, 12.19, 41.77], [2.65, 9.9, 40.27], [4.28, 10.87, 40.03], [0.05, 12.28, 39.91], [4.24, 8.47, 39.69], [1.38, 11.08, 39.63], [2.78, 9.76, 37.95], [-0.05, 12.37, 37.89], [4.12, 8.57, 37.68], [2.33, 12.68, 37.52], [1.53, 10.95, 37.28], [4.0, 8.67, 35.84], [1.64, 10.85, 35.49], [4.11, 8.57, 34.05], [0.08, 12.24, 33.81], [1.52, 10.95, 33.65], [2.46, 12.55, 33.43], [2.86, 9.76, 33.38], [4.27, 8.44, 31.67], [1.4, 11.04, 31.64], [2.35, 12.63, 31.45], [3.78, 11.35, 31.34], [3.0, 9.63, 31.04], [2.2, 12.66, 29.62], [3.13, 9.59, 29.25], [2.35, 12.62, 27.84], [1.57, 10.96, 27.12], [3.12, 9.55, 27.44], [3.94, 11.24, 27.23], [5.15, 0.28, 27.15], [-1.14, 8.44, 44.25], [1.7, 8.31, 44.1], [0.17, 7.25, 43.85], [1.66, 5.91, 44.02], [-2.39, 9.6, 43.56], [0.1, 7.31, 42.05], [-2.28, 9.5, 41.77], [0.22, 7.21, 40.27], [1.86, 8.18, 40.03], [-2.37, 9.58, 39.91], [1.81, 5.77, 39.69], [-1.04, 8.38, 39.63], [0.36, 7.06, 37.95], [-2.48, 9.68, 37.89], [1.7, 5.87, 37.68], [-0.1, 9.98, 37.52], [-0.89, 8.26, 37.28], [1.57, 5.97, 35.84], [-0.79, 8.16, 35.49], [1.68, 5.88, 34.05], [-2.35, 9.54, 33.81], [-0.91, 8.26, 33.65], [0.03, 9.85, 33.43], [0.43, 7.06, 33.38], [1.84, 5.76, 31.73], [-1.02, 8.36, 31.59], [-0.07, 9.94, 31.35], [1.35, 8.66, 31.24], [0.57, 6.91, 31.04], [-0.1, 10.08, 29.44], [0.72, 6.78, 29.26], [-0.04, 9.95, 27.64], [-0.82, 8.22, 27.34], [0.66, 6.92, 27.46], [1.58, 8.54, 27.26], [-1.4, 11.12, 27.05], [4.53, 5.75, 44.25], [-0.72, 5.62, 44.1], [5.84, 4.55, 43.85], [-0.77, 3.22, 44.02], [3.27, 6.9, 43.56], [5.76, 4.61, 42.05], [3.38, 6.8, 41.77], [5.89, 4.51, 40.27], [-0.57, 5.48, 40.03], [3.29, 6.88, 39.91], [-0.61, 3.08, 39.69], [4.62, 5.69, 39.63], [6.02, 4.37, 37.95], [3.18, 6.98, 37.89], [-0.73, 3.18, 37.68], [5.56, 7.29, 37.52], [4.77, 5.56, 37.28], [-0.85, 3.28, 35.84], [4.88, 5.46, 35.49], [-0.74, 3.18, 34.05], [3.32, 6.85, 33.81], [4.75, 5.56, 33.65], [5.69, 7.15, 33.43], [6.09, 4.37, 33.38], [-0.61, 3.07, 31.66], [4.65, 5.66, 31.63], [5.6, 7.23, 31.38], [-1.06, 5.94, 31.27], [6.22, 4.23, 30.92], [5.53, 7.24, 29.5], [6.3, 4.17, 29.13], [5.67, 7.16, 27.7], [4.72, 5.52, 27.17], [6.2, 4.11, 27.1], [-0.86, 5.84, 27.1], [4.44, 8.39, 27.1], [2.1, 3.05, 44.25], [4.94, 2.92, 44.1], [3.41, 1.86, 43.85], [4.89, 0.52, 44.02], [0.84, 4.2, 43.56], [3.34, 1.92, 42.05], [0.96, 4.1, 41.77], [3.46, 1.81, 40.27], [5.09, 2.78, 40.03], [0.86, 4.19, 39.91], [5.05, 0.38, 39.69], [2.19, 2.99, 39.63], [3.59, 1.67, 37.95], [0.76, 4.28, 37.89], [4.93, 0.48, 37.68], [3.13, 4.59, 37.52], [2.34, 2.86, 37.28], [4.81, 0.58, 35.84], [2.45, 2.76, 35.49], [4.92, 0.48, 34.05], [0.89, 4.15, 33.81], [2.33, 2.86, 33.65], [3.27, 4.45, 33.43], [3.66, 1.67, 33.38], [5.07, 0.35, 31.74], [2.21, 2.97, 31.64], [3.18, 4.56, 31.45], [4.6, 3.26, 31.26], [3.8, 1.53, 31.08], [3.08, 4.73, 29.62], [3.91, 1.35, 29.31], [3.16, 4.52, 27.85], [2.35, 2.81, 27.56], [3.8, 1.46, 27.5], [4.63, 3.09, 27.3], [1.88, 5.61, 27.02], [7.76, 0.35, 44.25], [2.51, 0.22, 44.1], [-3.06, 12.64, 43.85], [-1.58, 11.31, 44.02], [6.51, 1.51, 43.56], [-3.14, 12.7, 42.05], [6.62, 1.41, 41.77], [-3.01, 12.6, 40.27], [2.67, 0.09, 40.03], [6.53, 1.49, 39.91], [-1.42, 11.17, 39.69], [7.86, 0.29, 39.63], [-2.88, 12.46, 37.95], [6.42, 1.59, 37.89], [-1.54, 11.27, 37.68], [0.71, 1.89, 37.52], [8.01, 0.17, 37.28], [-1.66, 11.37, 35.84], [0.02, 0.07, 35.49], [-1.55, 11.27, 34.05], [6.55, 1.45, 33.81], [7.99, 0.17, 33.65], [0.84, 1.76, 33.43], [-2.81, 12.46, 33.38], [-1.39, 11.13, 31.7], [7.87, 0.26, 31.66], [0.72, 1.86, 31.43], [2.15, 0.57, 31.32], [-2.68, 12.33, 31.12], [0.58, 1.93, 29.61], [-2.55, 12.19, 29.34], [0.74, 1.83, 27.83], [8.0, 0.12, 27.48], [-2.67, 12.32, 27.59], [2.28, 0.41, 27.27], [-0.38, 3.05, 27.07]], "largest_force_eV_per_A": 0.054}, "notes_on_the_results": {"warnings": ["In the slab of AlNbO₄, the elements' potentials have shifted from the bulk's by amounts that differ by 0.27 eV, and their mean places its edges.", "The joined cell has rearranged, moving an atom of O in Nd₂O₂Te by 1.3 Å, and another search could end elsewhere."]}, "run_times": ["structure search with the learned potential PET-MAD and D3 (280 atoms): 745 s on 16 vCPUs (Intel Xeon).", "r²SCAN+rVV10 potentials and edges of a bulk crystal in our DFT code, 2 runs (5 to 12 atoms): 6 to 9 s each on 16 vCPUs (AMD EPYC, Intel Xeon).", "HSE06 band edges of a bulk crystal in our DFT code (5 atoms): 28 s on 16 vCPUs (AMD EPYC).", "HSE06 band edges of a bulk crystal in our DFT code (12 atoms): 10 s on 16 vCPUs (AMD EPYC).", "r²SCAN+rVV10 relaxation of a slab in our DFT code, 3 runs (100 to 280 atoms): 213 to 2,686 s each on 16 vCPUs (Intel Xeon).", "r²SCAN+rVV10 single point of a slab in our DFT code (280 atoms): 246 s on 60 vCPUs (Intel Xeon).", "r²SCAN+rVV10 single point of a slab in our DFT code, 2 runs (100 to 180 atoms): 69 to 247 s each on 16 vCPUs (Intel Xeon)."]}